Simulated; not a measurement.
{"material": "P6₃/mmc Pt₂B(0001) on F-43m TaRuSb(110)", "family": "metals on semiconductors and insulators", "design": {"substrate": "TaRuSb", "film": "Pt2B", "fit": 1}, "method": "One abrupt interface between two stoichiometric slabs in vacuum, at 0 K, with the film strained to the substrate. Indices are on the axes of each space group's standard setting. Each crystal was relaxed beforehand in r²SCAN+rVV10 in VASP. The learned potential PET-MAD ranked its faces and endings, and with D3 chose the arrangement, and but for magnetic metals and some other magnets set the film's thinning and inner displacements and each slab's far face, which DFT holds as they are. r²SCAN+rVV10 in our DFT code (PAW, 480 eV, dipole correction) relaxed up to 6 Å on each side of the interface, and the same atoms of each slab alone, for up to three pairs of endings. The values are those of the pair with the highest work of separation less the cost of its two cuts, which is the potential's less what the bare slabs gain in DFT. Band edges are those of the unstrained bulk crystals in HSE06, plus any spin–orbit shift from r²SCAN in VASP, lined up by the atoms' potentials in each slab's middle, and followed to the interface along any field there.", "check_against_measurements": {"summary": "The barriers were compared with published measurements on 249 pairs, whatever face was measured and with a pair's two barriers related by its measured gap, and were 0.45 eV off for electrons and 0.53 for holes (root mean square), with the largest misses on wide gaps. Their differences between two substrates under one metal beat predicting none, though for electrons only narrowly without the gaps of over 5 eV, but those between two metals on one substrate didn't: they were 0.44 eV off against 0.38, though 70% of those measured at 0.2 eV or more had the right sign. The works were compared with those of 62 pairs, mostly from liquid drops on ceramics or glass and then raised by 28% (the median by which the solid metals' calculated surface energies exceed their liquids' measured surface tensions), and were 0.76 J/m² too high on average, most of all on nitrides, SiC and diamond, and their differences were worse than predicting none (1.04 against 0.54 J/m²). The dipole is unchecked. Where two metals' barriers were calculated to differ by 0.65 eV or more, the measured difference was typically a third of that, so a ranking of metals is the calculation's, and may not hold in real contacts. The 25 electron barriers that were calculated at 0.6 eV or less, with 1.5 eV or more for holes, were 0.5 eV too low on average. About a fifth of the library was added after this comparison: most of its magnets, ordered alloys and semimetals, every crystal of over 24 atoms, and those with Pr, Nd or a noble gas. Eleven electron barriers with those metals, seven of them Cr's, were then 0.77 eV off, or 0.43 without Cr on BN, which was 2.2 eV too low. Three more were stopped unfinished.", "properties": {"electron barrier": {"bar": "missed, with an error in a change of substrate of 0.63 eV, against a bar of 0.40 and 1.31 for predicting no change", "least_change_taken_as_resolved": "0.65 eV"}, "hole barrier": {"bar": "missed, with an error in a change of substrate of 0.80 eV, against a bar of 0.40 and 1.71 for predicting no change", "least_change_taken_as_resolved": "0.8 eV"}}, "failed": {"a barrier's change between two metals on one substrate": "an error of 0.44 eV, against a bar of 0.40 and 0.38 for predicting no change", "work of separation": "an error in a change of 1.04 J/m², against a bar of 0.45 and 0.54 for predicting no change"}}, "known_limit": "Against measurements of liquid metals on crystals with a gap, this method's works of separation did worse than predicting no change. They are those of ideal, clean faces, and can be many times the measured ones, above all on diamond, SiC and nitrides. Our DFT code often warns that a k-mesh, which is shifted off Γ, lacks the crystal's symmetry. For 107 bulk crystals with that warning, the HSE06 gaps were within 0.1 eV of VASP's. Its effect on the slabs is untested.", "warnings": ["Nothing tests how far the two crystals would react in time, or whether this interface could be grown. Other faces, endings or oxygen contents can give very different values."], "caution": "Some of these results are doubtful; see the notes after them.", "substrate": {"formula": "TaRuSb", "space_group": "F-43m", "lattice_lengths_A": [6.141, 6.141, 6.141], "face": "(110)", "cells_in_the_ending": 1, "outer_planes_before_relaxing": "TaRuSb, TaRuSb at 2.2 Å", "on_the_relaxed_bare_face": "each element's outermost atom lies at a depth of 0.0 Å for Sb, 0.4 Å for Ru and 0.4 Å for Ta", "hse06_gap_eV": 1.25, "r2scan_rvv10_gap_without_spin_orbit_coupling_eV": 0.86, "spin_orbit_coupling_included": true, "bare_ionisation_energy_eV": 4.77, "bare_electron_affinity_eV": 3.52}, "film": {"formula": "Pt2B", "space_group": "P6_3/mmc", "lattice_lengths_A": [2.923, 2.923, 10.326], "face": "(0001)", "cells_in_the_ending": 1, "outer_planes_before_relaxing": "Pt, B at 1.4 Å, Pt at 2.8 Å", "on_the_relaxed_bare_face": "each element's outermost atom lies at a depth of 0.0 Å for Pt and 1.4 Å for B", "note": "The lattice lengths are the unstrained crystal's, and the bare levels the strained film's.", "bare_work_function_eV": 5.42}, "fit": "11 cells of Pt₂B(0001) on 3 of TaRuSb(110), with [5-4-10] along [1-1-2], in 80.0 Å² and 198 atoms; the film is strained by +2.4% and −4.0% in the plane and +0.9% along its normal", "values": {"electron_barrier_eV": 0.58, "hole_barrier_eV": 0.67, "work_of_separation_J_per_m2": 3.73, "shortest_distance_across_A": 2.65, "interface_dipole_eV": 1.32}, "standard_errors": {}, "definitions": {"electron_barrier_eV": "The substrate's conduction edge less the Fermi level.", "hole_barrier_eV": "The Fermi level less the substrate's valence edge.", "work_of_separation_J_per_m2": "The energy to part the interface into two relaxed slabs, with the film still strained.", "shortest_distance_across_A": "The shortest distance between an atom of the substrate and one of the film.", "interface_dipole_eV": "How far joining raises the film's levels against the substrate's, from where a common vacuum level puts them."}, "search": ["the learned potential PET-MAD, with D3's dispersion, relaxed 32 placings, and has a work of separation of 3.52 J/m² for this one", "TaRuSb ends, before relaxing and in one cell of its face, in TaRuSb, TaRuSb at 2.2 Å", "Pt₂B ends, before relaxing and in one cell of its face, in Pt, B at 1.4 Å, Pt at 2.8 Å"], "other_endings": [], "bonding": "shortest distance across 2.65 Å (Pt–Sb, the film's atom first); contacts within 1.17 times their covalent radii and 0.7 Å of both atoms' shortest: Pt–Sb 10.0 per nm² at 2.65–3.19 Å, Pt–Ta 11.3 per nm² at 2.68–3.39 Å, Pt–Ru 10.0 per nm² at 2.73–3.16 Å", "structure": {"cell_A": [[4.342, 6.141, 0.0], [-8.684, 6.141, 0.0], [0.0, 0.0, 50.4]], "symbols": "Ta Ru Sb Ta Ru Sb Ta Ru Sb Ta Ru Sb Ta Ru Sb Ta Ru Sb Ta Ru Sb Ta Ru Sb Ta Ru Sb Ta Ru Sb Ta Ru Sb Ta Ru Sb Ta Ru Sb Ta Ru Sb Ta Ru Sb Ta Ru Sb Ta Ru Sb Ta Ru Sb Ta Ru Sb Ta Ru Sb Ta Ru Sb Ta Ru Sb Ta Ru Sb Ta Ru Sb Ta Ru Sb Ta Ru Sb Ta Ru Sb Ta Ru Sb Ta Ru Sb Ta Ru Sb Ta Ru Sb Ta Ru Sb Ta Ru Sb Pt B Pt Pt B Pt Pt B Pt Pt B Pt Pt B Pt Pt B Pt Pt B Pt Pt B Pt Pt B Pt Pt B Pt Pt B Pt Pt B Pt Pt B Pt Pt B Pt Pt B Pt Pt B Pt Pt B Pt Pt B Pt Pt B Pt Pt B Pt Pt B Pt Pt B Pt Pt B Pt Pt B Pt Pt B Pt Pt B Pt Pt B Pt Pt B Pt Pt B Pt Pt B Pt Pt B Pt Pt B Pt Pt B Pt", "substrate_atoms": 99, "positions_from_the_learned_potential_A": [[-4.34, 6.14, 6.84], [-6.51, 4.65, 6.84], [-4.34, 9.11, 6.52], [-2.17, 9.23, 8.81], [-4.34, 7.64, 8.88], [-2.17, 6.16, 8.93], [-4.34, 6.13, 11.06], [-6.51, 4.61, 11.05], [-4.34, 9.21, 11.02], [-2.17, 9.21, 13.2], [-4.34, 7.68, 13.2], [-2.17, 6.14, 13.2], [-4.34, 6.14, 15.37], [-6.51, 4.61, 15.37], [-4.34, 9.21, 15.37], [-2.17, 9.21, 17.55], [-4.34, 7.68, 17.55], [-2.17, 6.14, 17.55], [-4.34, 6.14, 19.72], [-2.17, 10.75, 19.72], [-4.34, 9.21, 19.72], [-2.17, 9.21, 21.89], [-4.34, 7.68, 21.89], [-2.17, 6.14, 21.89], [-4.35, 6.14, 24.05], [-6.51, 4.61, 24.06], [-4.34, 9.21, 24.06], [-2.17, 9.22, 26.22], [-4.35, 7.68, 26.24], [-2.19, 6.15, 26.17], [-4.33, 6.06, 28.34], [-6.48, 4.61, 28.34], [-4.36, 9.21, 28.38], [-4.34, 12.28, 6.84], [2.18, 4.65, 6.84], [0.0, 2.97, 6.52], [2.17, 3.09, 8.81], [-0.0, 1.5, 8.88], [-6.51, 6.16, 8.93], [-4.34, 12.27, 11.06], [2.17, 4.61, 11.05], [0.0, 3.07, 11.02], [2.17, 3.07, 13.2], [0.0, 1.54, 13.2], [-6.51, 6.14, 13.2], [-8.68, 6.14, 15.37], [2.17, 4.61, 15.37], [0.0, 3.07, 15.37], [2.17, 3.07, 17.55], [0.0, 1.54, 17.55], [-6.51, 6.14, 17.55], [0.0, 0.0, 19.72], [2.17, 4.61, 19.72], [0.0, 3.07, 19.72], [-6.51, 9.21, 21.89], [0.0, 1.54, 21.89], [-6.51, 6.14, 21.89], [-4.34, 12.28, 24.04], [2.18, 4.6, 24.05], [0.01, 3.08, 24.04], [2.18, 3.1, 26.22], [0.01, 1.52, 26.19], [-6.52, 6.14, 26.23], [-0.0, 0.03, 28.38], [2.15, 4.71, 28.34], [0.03, 3.07, 28.29], [0.0, 6.14, 6.84], [-2.17, 4.65, 6.84], [0.0, 9.11, 6.52], [-2.17, 3.09, 8.81], [-0.0, 7.64, 8.88], [2.17, 6.16, 8.93], [0.0, 6.13, 11.06], [-2.17, 4.61, 11.05], [0.0, 9.21, 11.02], [-2.17, 3.07, 13.2], [0.0, 7.68, 13.2], [2.17, 6.14, 13.2], [0.0, 6.14, 15.37], [-2.17, 4.61, 15.37], [-4.34, 3.07, 15.37], [-2.17, 3.07, 17.55], [0.0, 7.68, 17.55], [2.17, 6.14, 17.55], [0.0, 6.14, 19.72], [-2.17, 4.61, 19.72], [0.0, 9.21, 19.72], [-2.17, 3.07, 21.89], [0.0, 7.68, 21.89], [2.17, 6.14, 21.89], [0.0, 6.14, 24.04], [-2.17, 4.6, 24.03], [-4.35, 3.08, 24.04], [-2.16, 3.07, 26.17], [-0.01, 7.67, 26.17], [2.17, 6.16, 26.2], [-0.05, 6.13, 28.33], [-2.14, 4.58, 28.25], [0.04, 9.16, 28.32], [0.24, 4.85, 43.88], [1.9, 4.99, 42.52], [0.23, 4.83, 41.05], [1.86, 4.95, 38.67], [0.19, 4.8, 37.27], [1.86, 4.95, 35.87], [0.24, 4.84, 33.53], [1.92, 5.01, 32.15], [0.29, 4.86, 30.76], [0.63, 2.05, 43.88], [-6.39, 8.34, 42.52], [0.62, 2.04, 41.05], [-6.43, 8.3, 38.67], [0.59, 2.01, 37.27], [-6.43, 8.3, 35.87], [0.62, 2.05, 33.46], [-6.42, 8.33, 32.13], [0.59, 1.96, 30.63], [2.61, 6.52, 43.88], [-0.08, 0.53, 42.52], [2.59, 6.5, 41.05], [-0.12, 0.49, 38.67], [2.56, 6.47, 37.27], [-0.11, 0.49, 35.87], [2.58, 6.53, 33.46], [-0.1, 0.51, 32.14], [2.63, 6.47, 30.59], [-5.29, 7.08, 43.88], [-3.63, 7.23, 42.52], [-5.3, 7.06, 41.05], [-3.67, 7.19, 38.67], [-5.33, 7.03, 37.27], [-3.66, 7.19, 35.87], [-5.25, 7.12, 33.48], [-3.57, 7.27, 32.1], [-5.19, 7.07, 30.66], [-3.32, 11.54, 43.88], [-6.0, 5.55, 42.52], [-3.33, 11.53, 41.05], [-6.04, 5.51, 38.67], [-3.36, 11.5, 37.27], [-6.03, 5.51, 35.87], [-7.63, 5.41, 33.52], [-5.95, 5.63, 32.16], [-7.63, 5.41, 30.78], [-5.68, 9.87, 43.88], [-4.02, 10.02, 42.52], [-5.7, 9.85, 41.05], [-4.06, 9.98, 38.67], [-5.73, 9.82, 37.27], [-4.06, 9.98, 35.87], [-5.68, 9.87, 33.52], [-4.02, 10.03, 32.15], [-5.74, 9.82, 30.77], [-2.53, 5.96, 43.88], [-0.86, 6.11, 42.52], [-2.54, 5.95, 41.05], [-0.91, 6.07, 38.67], [-2.57, 5.92, 37.27], [-0.9, 6.07, 35.87], [-2.48, 6.0, 33.45], [-0.81, 6.14, 32.11], [-2.52, 6.01, 30.61], [-4.89, 4.29, 43.88], [-3.23, 4.43, 42.52], [-4.91, 4.27, 41.05], [-3.27, 4.4, 38.67], [-4.94, 4.24, 37.27], [-3.27, 4.4, 35.87], [-4.85, 4.31, 33.51], [-3.19, 4.5, 32.09], [-4.92, 4.34, 30.77], [-2.92, 8.75, 43.88], [-1.26, 8.9, 42.52], [-2.93, 8.74, 41.05], [-1.3, 8.86, 38.67], [-2.96, 8.71, 37.27], [-1.3, 8.86, 35.87], [-2.88, 8.78, 33.5], [-1.24, 8.92, 32.13], [-2.89, 8.8, 30.7], [-2.13, 3.17, 43.88], [-0.47, 3.32, 42.52], [-2.14, 3.16, 41.05], [-0.51, 3.28, 38.67], [-2.18, 3.12, 37.27], [-0.51, 3.28, 35.87], [-2.13, 3.19, 33.5], [-0.47, 3.32, 32.13], [-2.1, 3.24, 30.73], [-0.16, 7.64, 43.88], [1.5, 7.78, 42.52], [-0.17, 7.62, 41.05], [1.46, 7.74, 38.67], [-0.2, 7.59, 37.27], [1.47, 7.74, 35.87], [-0.11, 7.67, 33.42], [1.58, 7.82, 32.06], [-0.11, 7.61, 30.59]], "relaxed_positions_A": [[-4.34, 6.14, 6.84], [-6.51, 4.65, 6.84], [-4.34, 9.11, 6.52], [-2.17, 9.23, 8.81], [-4.34, 7.64, 8.88], [-2.17, 6.16, 8.93], [-4.34, 6.13, 11.06], [-6.51, 4.61, 11.05], [-4.34, 9.21, 11.02], [-2.17, 9.21, 13.2], [-4.34, 7.68, 13.2], [-2.17, 6.14, 13.2], [-4.34, 6.14, 15.37], [-6.51, 4.61, 15.37], [-4.34, 9.21, 15.37], [-2.17, 9.21, 17.55], [-4.34, 7.68, 17.55], [-2.17, 6.14, 17.55], [-4.34, 6.14, 19.72], [-2.17, 10.75, 19.72], [-4.34, 9.21, 19.72], [-2.17, 9.21, 21.89], [-4.34, 7.68, 21.89], [-2.17, 6.14, 21.89], [-4.35, 6.15, 24.06], [-6.51, 4.62, 24.07], [-4.34, 9.22, 24.06], [-2.18, 9.24, 26.26], [-4.35, 7.7, 26.25], [-2.18, 6.17, 26.18], [-4.33, 6.06, 28.35], [-6.49, 4.65, 28.4], [-4.36, 9.16, 28.44], [-4.34, 12.28, 6.84], [2.18, 4.65, 6.84], [0.0, 2.97, 6.52], [2.17, 3.09, 8.81], [-0.0, 1.5, 8.88], [-6.51, 6.16, 8.93], [-4.34, 12.27, 11.06], [2.17, 4.61, 11.05], [0.0, 3.07, 11.02], [2.17, 3.07, 13.2], [0.0, 1.54, 13.2], [-6.51, 6.14, 13.2], [-8.68, 6.14, 15.37], [2.17, 4.61, 15.37], [0.0, 3.07, 15.37], [2.17, 3.07, 17.55], [0.0, 1.54, 17.55], [-6.51, 6.14, 17.55], [0.0, 0.0, 19.72], [2.17, 4.61, 19.72], [0.0, 3.07, 19.72], [-6.51, 9.21, 21.89], [0.0, 1.54, 21.89], [-6.51, 6.14, 21.89], [-4.34, 12.29, 24.06], [2.17, 4.61, 24.06], [0.0, 3.08, 24.05], [2.17, 3.11, 26.26], [0.01, 1.53, 26.21], [-6.52, 6.16, 26.24], [-0.01, 0.01, 28.4], [2.15, 4.72, 28.39], [0.02, 3.06, 28.34], [0.0, 6.14, 6.84], [-2.17, 4.65, 6.84], [0.0, 9.11, 6.52], [-2.17, 3.09, 8.81], [-0.0, 7.64, 8.88], [2.17, 6.16, 8.93], [0.0, 6.13, 11.06], [-2.17, 4.61, 11.05], [0.0, 9.21, 11.02], [-2.17, 3.07, 13.2], [0.0, 7.68, 13.2], [2.17, 6.14, 13.2], [0.0, 6.14, 15.37], [-2.17, 4.61, 15.37], [-4.34, 3.07, 15.37], [-2.17, 3.07, 17.55], [0.0, 7.68, 17.55], [2.17, 6.14, 17.55], [0.0, 6.14, 19.72], [-2.17, 4.61, 19.72], [0.0, 9.21, 19.72], [-2.17, 3.07, 21.89], [0.0, 7.68, 21.89], [2.17, 6.14, 21.89], [-0.0, 6.15, 24.04], [-2.17, 4.61, 24.04], [-4.35, 3.08, 24.04], [-2.17, 3.08, 26.2], [-0.01, 7.68, 26.2], [2.16, 6.17, 26.21], [-0.05, 6.12, 28.33], [-2.15, 4.6, 28.27], [0.04, 9.16, 28.37], [0.22, 4.8, 43.91], [1.88, 4.94, 42.55], [0.21, 4.78, 41.08], [1.84, 4.9, 38.7], [0.18, 4.75, 37.3], [1.85, 4.9, 35.9], [0.25, 4.84, 33.54], [1.93, 5.01, 32.16], [0.29, 4.84, 30.76], [0.62, 2.01, 43.91], [-6.41, 8.29, 42.55], [0.61, 1.99, 41.08], [-6.45, 8.25, 38.7], [0.57, 1.96, 37.3], [-6.44, 8.25, 35.9], [0.63, 2.06, 33.46], [-6.37, 8.34, 32.17], [0.62, 1.98, 30.68], [2.59, 6.47, 43.91], [-0.09, 0.48, 42.55], [2.58, 6.46, 41.08], [-0.13, 0.44, 38.7], [2.55, 6.42, 37.3], [-0.13, 0.44, 35.9], [2.59, 6.53, 33.49], [-0.08, 0.51, 32.18], [2.63, 6.47, 30.64], [-5.3, 7.03, 43.91], [-3.64, 7.18, 42.55], [-5.32, 7.01, 41.08], [-3.68, 7.14, 38.7], [-5.35, 6.98, 37.3], [-3.68, 7.14, 35.9], [-5.23, 7.12, 33.49], [-3.56, 7.26, 32.13], [-5.19, 7.06, 30.68], [-3.33, 11.5, 43.91], [-6.01, 5.5, 42.55], [-3.34, 11.48, 41.08], [-6.05, 5.46, 38.7], [-3.37, 11.45, 37.3], [-6.05, 5.46, 35.9], [-7.62, 5.41, 33.53], [-5.94, 5.62, 32.18], [-7.63, 5.39, 30.8], [-5.7, 9.82, 43.91], [-4.04, 9.97, 42.55], [-5.71, 9.81, 41.08], [-4.08, 9.93, 38.7], [-5.74, 9.77, 37.3], [-4.07, 9.93, 35.9], [-5.66, 9.88, 33.52], [-4.0, 10.03, 32.18], [-5.71, 9.83, 30.79], [-2.54, 5.91, 43.91], [-0.88, 6.06, 42.55], [-2.55, 5.9, 41.08], [-0.92, 6.02, 38.7], [-2.58, 5.87, 37.3], [-0.92, 6.02, 35.9], [-2.46, 5.99, 33.47], [-0.81, 6.12, 32.12], [-2.5, 5.96, 30.66], [-4.91, 4.24, 43.91], [-3.25, 4.39, 42.55], [-4.92, 4.22, 41.08], [-3.29, 4.35, 38.7], [-4.95, 4.19, 37.3], [-3.28, 4.35, 35.9], [-4.83, 4.32, 33.51], [-3.18, 4.49, 32.12], [-4.92, 4.32, 30.75], [-2.93, 8.7, 43.91], [-1.27, 8.85, 42.55], [-2.95, 8.69, 41.08], [-1.31, 8.81, 38.7], [-2.98, 8.66, 37.3], [-1.31, 8.81, 35.9], [-2.86, 8.78, 33.51], [-1.21, 8.93, 32.17], [-2.88, 8.78, 30.73], [-2.15, 3.12, 43.91], [-0.48, 3.27, 42.55], [-2.16, 3.11, 41.08], [-0.53, 3.23, 38.7], [-2.19, 3.08, 37.3], [-0.52, 3.23, 35.9], [-2.12, 3.19, 33.5], [-0.46, 3.32, 32.15], [-2.09, 3.22, 30.72], [-0.17, 7.59, 43.91], [1.49, 7.73, 42.55], [-0.18, 7.57, 41.08], [1.45, 7.7, 38.7], [-0.22, 7.54, 37.3], [1.45, 7.7, 35.9], [-0.1, 7.66, 33.42], [1.59, 7.81, 32.08], [-0.1, 7.62, 30.62]], "largest_force_eV_per_A": 0.032}, "notes_on_the_results": {"warnings": ["The slab of TaRuSb carries a field, by which its levels are put 0.13 eV lower at the interface than in its middle. The values are less sure for that.", "Alone, the slab of TaRuSb has states deep in its gap, as a face that isn't fully reconstructed does. Its bare levels, the dipole and the work may therefore be far from a real surface's, and so may the line-up where the crystals hardly bond."]}, "run_times": ["structure search with the learned potential PET-MAD and D3 (198 atoms): 119 s on 16 vCPUs (Intel Xeon).", "r²SCAN+rVV10 potentials and edges of a bulk crystal in our DFT code (3 atoms): 5 s on 16 vCPUs (AMD EPYC).", "HSE06 band edges of a bulk crystal in our DFT code (3 atoms): 8 s on 16 vCPUs (AMD EPYC).", "r²SCAN+rVV10 relaxation of a slab in our DFT code, 3 runs (99 to 198 atoms): 94 to 684 s each on 16 vCPUs (Intel Xeon).", "r²SCAN+rVV10 single point of a slab in our DFT code (198 atoms): 320 s on 60 vCPUs (AMD EPYC).", "r²SCAN+rVV10 single point of a slab in our DFT code, 2 runs (99 atoms): 157 to 182 s each on 16 vCPUs (Intel Xeon)."]}